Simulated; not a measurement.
{"material": "Fm-3m Co(110) on Immm Sr₂PdO₃(001)", "family": "metals on semiconductors and insulators", "design": {"substrate": "Sr2PdO3", "film": "Co Fm-3m", "fit": 1}, "method": "One abrupt interface between two stoichiometric slabs in vacuum, at 0 K, with the film strained to the substrate. Indices are on the axes of each space group's standard setting. Each crystal was relaxed beforehand in r²SCAN+rVV10 in VASP. The learned potential PET-MAD ranked its faces and endings, and with D3 chose the arrangement, and but for magnetic metals and some other magnets set the film's thinning and inner displacements and each slab's far face, which DFT holds as they are. r²SCAN+rVV10 in our DFT code (PAW, 480 eV, dipole correction) relaxed up to 6 Å on each side of the interface, and the same atoms of each slab alone, for up to three pairs of endings. The values are those of the pair with the highest work of separation less the cost of its two cuts, which is the potential's less what the bare slabs gain in DFT. Band edges are those of the unstrained bulk crystals in HSE06, plus any spin–orbit shift from r²SCAN in VASP, lined up by the atoms' potentials in each slab's middle, and followed to the interface along any field there.", "check_against_measurements": {"summary": "The barriers were compared with published measurements on 249 pairs, whatever face was measured and with a pair's two barriers related by its measured gap, and were 0.45 eV off for electrons and 0.53 for holes (root mean square), with the largest misses on wide gaps. Their differences between two substrates under one metal beat predicting none, though for electrons only narrowly without the gaps of over 5 eV, but those between two metals on one substrate didn't: they were 0.44 eV off against 0.38, though 70% of those measured at 0.2 eV or more had the right sign. The works were compared with those of 62 pairs, mostly from liquid drops on ceramics or glass and then raised by 28% (the median by which the solid metals' calculated surface energies exceed their liquids' measured surface tensions), and were 0.76 J/m² too high on average, most of all on nitrides, SiC and diamond, and their differences were worse than predicting none (1.04 against 0.54 J/m²). The dipole is unchecked. Where two metals' barriers were calculated to differ by 0.65 eV or more, the measured difference was typically a third of that, so a ranking of metals is the calculation's, and may not hold in real contacts. The 25 electron barriers that were calculated at 0.6 eV or less, with 1.5 eV or more for holes, were 0.5 eV too low on average. About a fifth of the library was added after this comparison: most of its magnets, ordered alloys and semimetals, every crystal of over 24 atoms, and those with Pr, Nd or a noble gas. Eleven electron barriers with those metals, seven of them Cr's, were then 0.77 eV off, or 0.43 without Cr on BN, which was 2.2 eV too low. Three more were stopped unfinished.", "properties": {"electron barrier": {"bar": "missed, with an error in a change of substrate of 0.63 eV, against a bar of 0.40 and 1.31 for predicting no change", "least_change_taken_as_resolved": "0.65 eV"}, "hole barrier": {"bar": "missed, with an error in a change of substrate of 0.80 eV, against a bar of 0.40 and 1.71 for predicting no change", "least_change_taken_as_resolved": "0.8 eV"}}, "failed": {"a barrier's change between two metals on one substrate": "an error of 0.44 eV, against a bar of 0.40 and 0.38 for predicting no change", "work of separation": "an error in a change of 1.04 J/m², against a bar of 0.45 and 0.54 for predicting no change"}}, "known_limit": "Against measurements of liquid metals on crystals with a gap, this method's works of separation did worse than predicting no change. They are those of ideal, clean faces, and can be many times the measured ones, above all on diamond, SiC and nitrides. Our DFT code often warns that a k-mesh, which is shifted off Γ, lacks the crystal's symmetry. For 107 bulk crystals with that warning, the HSE06 gaps were within 0.1 eV of VASP's. Its effect on the slabs is untested.", "warnings": ["Nothing tests how far the two crystals would react in time, or whether this interface could be grown. Other faces, endings or oxygen contents can give very different values."], "caution": "Some of these results are doubtful; see the notes after them.", "substrate": {"formula": "Sr2PdO3", "space_group": "Immm", "lattice_lengths_A": [3.518, 3.992, 12.779], "face": "(001)", "cells_in_the_ending": 1, "outer_planes_before_relaxing": "SrO, PdO at 2.0 Å", "on_the_relaxed_bare_face": "each element's outermost atom lies at a depth of 0.0 Å for O, 0.2 Å for Sr and 2.0 Å for Pd", "hse06_gap_eV": 2.03, "r2scan_rvv10_gap_without_spin_orbit_coupling_eV": 0.57, "spin_orbit_coupling_included": true, "bare_ionisation_energy_eV": 3.89, "bare_electron_affinity_eV": 1.86}, "film": {"formula": "Co", "space_group": "Fm-3m", "lattice_lengths_A": [3.502, 3.502, 3.502], "face": "(110)", "cells_in_the_ending": 1, "outer_planes_before_relaxing": "Co, Co at 1.2 Å, Co at 2.5 Å", "note": "The lattice lengths are the unstrained crystal's, and the bare levels the strained film's.", "bare_work_function_eV": 4.68}, "fit": "5 cells of Co(110) on 3 of Sr₂PdO₃(001), with [001] along [100], in 42.1 Å² and 122 atoms; the film is strained by +0.5% and −3.3% in the plane and +1.6% along its normal", "values": {"electron_barrier_eV": 0.42, "hole_barrier_eV": 1.61, "work_of_separation_J_per_m2": 1.76, "shortest_distance_across_A": 1.83, "interface_dipole_eV": 2.39}, "standard_errors": {"electron_barrier_eV": 0.2, "hole_barrier_eV": 0.2, "interface_dipole_eV": 0.2}, "definitions": {"electron_barrier_eV": "The substrate's conduction edge less the Fermi level.", "hole_barrier_eV": "The Fermi level less the substrate's valence edge.", "work_of_separation_J_per_m2": "The energy to part the interface into two relaxed slabs, with the film still strained.", "shortest_distance_across_A": "The shortest distance between an atom of the substrate and one of the film.", "interface_dipole_eV": "How far joining raises the film's levels against the substrate's, from where a common vacuum level puts them.", "standard_errors": "Rough allowances for tied endings, a field in a slab, charge in r²SCAN's bands or a semimetal's gap on the k-mesh. They aren't statistical, and leave out the method's own error."}, "search": ["the learned potential PET-MAD, with D3's dispersion, relaxed 32 placings, and has a work of separation of 2.08 J/m² for this one", "Sr₂PdO₃ ends, before relaxing and in one cell of its face, in SrO, PdO at 2.0 Å", "the potential has no spin, and was given Ni in place of Co", "in the search, ferromagnetic Co kept its bulk's structure throughout"], "other_endings": [], "bonding": "shortest distance across 1.83 Å (Co–O, the film's atom first); contacts within 1.17 times their covalent radii and 0.7 Å of both atoms' shortest: Co–O 7.1 per nm² at 1.83–1.97 Å, Co–Sr 16.6 per nm² at 3.05–3.50 Å", "structure": {"cell_A": [[3.518, 0.0, 0.0], [0.0, 11.977, 0.0], [0.0, 0.0, 50.4]], "symbols": "O Sr Pd O Sr O O Sr Pd O Sr O O Sr Pd O Sr O O Sr Pd O Sr O O Sr Pd O Sr O O Sr Pd O Sr O O Sr Pd O Sr O O Sr Pd O Sr O O Sr Pd O Sr O O Sr Pd O Sr O O Sr Pd O Sr O O Sr Pd O Sr O Co Co Co Co Co Co Co Co Co Co Co Co Co Co Co Co Co Co Co Co Co Co Co Co Co Co Co Co Co Co Co Co Co Co Co Co Co Co Co Co Co Co Co Co Co Co Co Co Co Co", "substrate_atoms": 72, "positions_from_the_learned_potential_A": [[1.76, 2.0, 6.99], [3.52, 11.98, 7.13], [1.76, 1.99, 9.03], [1.75, 3.99, 8.95], [3.52, 3.99, 10.89], [1.76, 1.99, 11.08], [0.0, 3.99, 13.36], [1.76, 2.0, 13.53], [0.0, 3.99, 15.41], [0.0, 2.0, 15.41], [1.76, 2.0, 17.29], [0.0, 3.99, 17.46], [1.76, 2.0, 19.75], [3.52, 0.0, 19.92], [1.76, 2.0, 21.8], [1.76, 3.99, 21.8], [0.0, 3.99, 23.68], [1.76, 2.0, 23.85], [3.51, 0.06, 26.2], [1.76, 2.0, 26.34], [3.51, 11.96, 28.27], [0.05, 1.99, 28.37], [1.78, 2.0, 30.05], [0.02, 11.75, 30.48], [1.76, 5.99, 6.99], [3.52, 3.99, 7.13], [1.76, 5.99, 9.03], [1.75, 7.98, 8.95], [3.52, 7.98, 10.89], [1.76, 5.99, 11.08], [0.0, 7.98, 13.36], [1.76, 5.99, 13.53], [0.0, 7.98, 15.41], [0.0, 5.99, 15.41], [1.76, 5.99, 17.29], [0.0, 7.98, 17.46], [1.76, 5.99, 19.75], [3.52, 3.99, 19.92], [1.76, 5.99, 21.8], [1.76, 7.98, 21.8], [0.0, 7.98, 23.68], [1.76, 5.99, 23.85], [3.51, 3.94, 26.2], [1.79, 5.97, 26.27], [3.51, 4.0, 28.27], [0.08, 5.99, 28.1], [1.79, 6.1, 29.93], [0.02, 4.21, 30.49], [1.76, 9.98, 6.99], [3.52, 7.98, 7.13], [1.76, 9.98, 9.03], [1.75, 11.98, 8.95], [3.52, 11.98, 10.89], [1.76, 9.98, 11.08], [0.0, 11.98, 13.36], [1.76, 9.98, 13.53], [0.0, 11.98, 15.41], [0.0, 9.98, 15.41], [1.76, 9.98, 17.29], [0.0, 11.98, 17.46], [1.76, 9.98, 19.75], [3.52, 7.98, 19.92], [1.76, 9.98, 21.8], [1.76, 11.98, 21.8], [0.0, 11.98, 23.68], [1.76, 9.98, 23.85], [3.51, 7.98, 26.1], [1.79, 10.01, 26.26], [3.51, 7.98, 28.12], [0.08, 9.98, 28.09], [1.79, 9.86, 29.93], [0.03, 7.98, 30.21], [1.78, 1.98, 43.41], [0.02, 0.78, 42.15], [1.78, 1.98, 40.89], [0.02, 0.78, 39.64], [1.78, 1.98, 38.38], [0.02, 0.78, 37.12], [1.78, 1.98, 35.86], [0.02, 0.78, 34.61], [1.78, 1.98, 33.35], [0.02, 0.78, 32.09], [1.78, 4.37, 43.41], [0.02, 3.18, 42.15], [1.78, 4.37, 40.89], [0.02, 3.18, 39.64], [1.78, 4.37, 38.38], [0.02, 3.18, 37.12], [1.78, 4.37, 35.86], [0.02, 3.18, 34.61], [1.78, 4.37, 33.35], [0.02, 3.18, 32.09], [1.78, 6.77, 43.41], [0.02, 5.57, 42.15], [1.78, 6.77, 40.89], [0.02, 5.57, 39.64], [1.78, 6.77, 38.38], [0.02, 5.57, 37.12], [1.78, 6.77, 35.86], [0.02, 5.57, 34.61], [1.78, 6.77, 33.35], [0.02, 5.57, 32.09], [1.78, 9.16, 43.41], [0.02, 7.97, 42.15], [1.78, 9.16, 40.89], [0.02, 7.97, 39.64], [1.78, 9.16, 38.38], [0.02, 7.97, 37.12], [1.78, 9.16, 35.86], [0.02, 7.97, 34.61], [1.78, 9.16, 33.35], [0.02, 7.97, 32.09], [1.78, 11.56, 43.41], [0.02, 10.36, 42.15], [1.78, 11.56, 40.89], [0.02, 10.36, 39.64], [1.78, 11.56, 38.38], [0.02, 10.36, 37.12], [1.78, 11.56, 35.86], [0.02, 10.36, 34.61], [1.78, 11.56, 33.35], [0.02, 10.36, 32.09]], "relaxed_positions_A": [[1.76, 2.0, 6.99], [3.52, 11.98, 7.13], [1.76, 1.99, 9.03], [1.75, 3.99, 8.95], [3.52, 3.99, 10.89], [1.76, 1.99, 11.08], [0.0, 3.99, 13.36], [1.76, 2.0, 13.53], [0.0, 3.99, 15.41], [0.0, 2.0, 15.41], [1.76, 2.0, 17.29], [0.0, 3.99, 17.46], [1.76, 2.0, 19.75], [3.52, 0.0, 19.92], [1.76, 2.0, 21.8], [1.76, 3.99, 21.8], [0.0, 3.99, 23.68], [1.76, 2.0, 23.85], [3.52, 0.03, 26.13], [1.77, 2.0, 26.3], [3.53, 11.97, 28.21], [0.01, 2.0, 28.24], [1.77, 2.0, 29.95], [0.02, 11.85, 30.46], [1.76, 5.99, 6.99], [3.52, 3.99, 7.13], [1.76, 5.99, 9.03], [1.75, 7.98, 8.95], [3.52, 7.98, 10.89], [1.76, 5.99, 11.08], [0.0, 7.98, 13.36], [1.76, 5.99, 13.53], [0.0, 7.98, 15.41], [0.0, 5.99, 15.41], [1.76, 5.99, 17.29], [0.0, 7.98, 17.46], [1.76, 5.99, 19.75], [3.52, 3.99, 19.92], [1.76, 5.99, 21.8], [1.76, 7.98, 21.8], [0.0, 7.98, 23.68], [1.76, 5.99, 23.85], [3.52, 3.97, 26.13], [1.77, 5.97, 26.27], [3.53, 4.0, 28.22], [0.02, 5.99, 28.14], [1.78, 6.0, 29.92], [0.02, 4.12, 30.48], [1.76, 9.98, 6.99], [3.52, 7.98, 7.13], [1.76, 9.98, 9.03], [1.75, 11.98, 8.95], [3.52, 11.98, 10.89], [1.76, 9.98, 11.08], [0.0, 11.98, 13.36], [1.76, 9.98, 13.53], [0.0, 11.98, 15.41], [0.0, 9.98, 15.41], [1.76, 9.98, 17.29], [0.0, 11.98, 17.46], [1.76, 9.98, 19.75], [3.52, 7.98, 19.92], [1.76, 9.98, 21.8], [1.76, 11.98, 21.8], [0.0, 11.98, 23.68], [1.76, 9.98, 23.85], [3.53, 7.98, 26.08], [1.77, 10.0, 26.27], [3.53, 7.98, 28.12], [0.02, 9.98, 28.14], [1.78, 9.97, 29.92], [0.02, 7.98, 30.21], [1.78, 1.98, 43.38], [0.02, 0.78, 42.12], [1.78, 1.98, 40.87], [0.02, 0.78, 39.61], [1.78, 1.98, 38.35], [0.02, 0.78, 37.12], [1.78, 1.98, 35.86], [0.02, 0.79, 34.64], [1.78, 1.98, 33.31], [0.02, 0.77, 32.21], [1.78, 4.37, 43.38], [0.02, 3.18, 42.12], [1.78, 4.37, 40.87], [0.02, 3.18, 39.61], [1.78, 4.37, 38.35], [0.02, 3.17, 37.12], [1.78, 4.37, 35.89], [0.02, 3.16, 34.65], [1.78, 4.36, 33.46], [0.02, 3.19, 32.22], [1.78, 6.77, 43.38], [0.02, 5.57, 42.12], [1.78, 6.77, 40.87], [0.02, 5.57, 39.61], [1.78, 6.77, 38.35], [0.02, 5.57, 37.14], [1.78, 6.77, 35.86], [0.02, 5.57, 34.71], [1.78, 6.77, 33.32], [0.02, 5.54, 32.37], [1.78, 9.16, 43.38], [0.02, 7.97, 42.12], [1.78, 9.16, 40.87], [0.02, 7.97, 39.61], [1.78, 9.16, 38.35], [0.02, 7.97, 37.1], [1.78, 9.16, 35.86], [0.02, 7.97, 34.59], [1.78, 9.16, 33.33], [0.02, 7.97, 32.04], [1.78, 11.56, 43.38], [0.02, 10.36, 42.12], [1.78, 11.56, 40.87], [0.02, 10.36, 39.61], [1.78, 11.56, 38.35], [0.02, 10.36, 37.14], [1.78, 11.56, 35.89], [0.02, 10.36, 34.71], [1.78, 11.58, 33.45], [0.02, 10.39, 32.39]], "largest_force_eV_per_A": 0.042}, "notes_on_the_results": {"warnings": ["The Fermi level has reached r²SCAN's own conduction band, whose carriers hold it back, so the barriers are less sure. The edges are read just behind the relaxed atoms."]}, "run_times": ["structure search with the learned potential PET-MAD and D3 (122 atoms): 195 s on 16 vCPUs (AMD EPYC).", "r²SCAN+rVV10 potentials and edges of a bulk crystal in our DFT code (6 atoms): 5 s on 16 vCPUs (AMD EPYC).", "HSE06 band edges of a bulk crystal in our DFT code (6 atoms): 12 s on 16 vCPUs (AMD EPYC).", "r²SCAN+rVV10 relaxation of a slab in our DFT code, 3 runs (50 to 122 atoms): 110 to 2,306 s each on 16 vCPUs (AMD EPYC).", "r²SCAN+rVV10 single point of a slab in our DFT code (122 atoms): 879 s on 60 vCPUs (Intel Xeon).", "r²SCAN+rVV10 single point of a slab in our DFT code, 2 runs (50 to 72 atoms): 90 to 190 s each on 16 vCPUs (AMD EPYC)."]}